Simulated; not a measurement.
{"series": "Adsorption of the methylchlorosilanes on Ru(0001), with a full layer of H in fcc hollows", "what_changes": "the number of Cl", "about": "These values are gathered from the members' own records, and the series may have further members that aren't given here. A pair of members is compared in the methods that have both. The methods disagree on it if two put it in opposite orders, each by more than any stated margin, and it's otherwise too close to tell if one is within that margin. Signs are counted likewise. A percentage is null where the mean size is within the margin. Agreement between methods doesn't show that they're right.", "quantities": [{"quantity": "adsorption energy, in eV", "methods_and_checks": ["Plane-wave PAW DFT, with one adsorbate in a periodic slab's cell. A learned potential proposed the poses, r²SCAN+rVV10 relaxed the best, and the other functionals took its lowest structure, which they relaxed again on metals and left as it was elsewhere, so another form may be lower in them. Each value is for the lowest structure found in which the adsorbate stays whole, counted from the clean slab and the free adsorbate, and is negative for binding. A member that reacted in every start, or in effect in its lowest structure, is missing. Reactions weren't searched for and no barrier was calculated, so a member with no remark on a lower product may be only metastable too. Members can also differ in their cell, as each one's coverage shows, and unlike surfaces in their slab's thickness and in how fully they're ended."], "members": [{"member": "SiMe4", "note": "1.0 per nm²; no bond to the surface; its class is unchecked against measurements", "r²SCAN+rVV10": -0.4, "rev-vdW-DF2": -0.34, "vdW-DF2": -0.35}, {"member": "SiMe3Cl", "note": "1.0 per nm²; no bond to the surface; its class is unchecked against measurements", "r²SCAN+rVV10": -0.43, "rev-vdW-DF2": -0.37, "vdW-DF2": -0.37}, {"member": "SiMe2Cl2", "note": "1.0 per nm²; no bond to the surface; its class is unchecked against measurements", "r²SCAN+rVV10": -0.44, "rev-vdW-DF2": -0.38, "vdW-DF2": -0.38}, {"member": "SiMeCl3", "note": "1.0 per nm²; no bond to the surface; its class is unchecked against measurements", "r²SCAN+rVV10": -0.44, "rev-vdW-DF2": -0.37, "vdW-DF2": -0.38}, {"member": "SiCl4", "note": "1.0 per nm²; no bond to the surface; its class is unchecked against measurements", "r²SCAN+rVV10": -0.44, "rev-vdW-DF2": -0.37, "vdW-DF2": -0.37}], "agreement": {"margin": 0.05, "all methods": {"on_each_member's_sign": {"agree": 5, "disagree": 0}, "on_each_pair's_order": {"agree": 0, "disagree": 0, "too_close_to_tell": 10}}, "rev-vdW-DF2 against r²SCAN+rVV10": {"on_each_member's_sign": {"agree": 5, "disagree": 0}, "on_each_pair's_order": {"agree": 0, "disagree": 0, "too_close_to_tell": 10}, "mean_difference": 0.064, "mean_absolute_difference_as_percent_of_the_mean_size": 14.9, "mean_absolute_difference_in_changes_between_members_as_percent_of_their_mean_size": null}, "vdW-DF2 against r²SCAN+rVV10": {"on_each_member's_sign": {"agree": 5, "disagree": 0}, "on_each_pair's_order": {"agree": 0, "disagree": 0, "too_close_to_tell": 10}, "mean_difference": 0.06, "mean_absolute_difference_as_percent_of_the_mean_size": 14.0, "mean_absolute_difference_in_changes_between_members_as_percent_of_their_mean_size": null}}}]}